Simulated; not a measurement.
{"formula": "Sc3Ag4Si4", "space_group": "Immm", "property": "plasma frequency and Fermi velocity", "method": {"name": "r²SCAN", "program": "The DFT code and BoltzTraP2 26.3.1", "known_error": "In our tests on 28 metals, its plasma frequencies missed the measured ones by 13% in the median and were mostly too high, most of all in the magnets Fe and FeSn, at 1.7 and 2.6 times the measured."}, "notes": ["BoltzTraP2 interpolated the bands from 454 irreducible k-points. The sums over the Fermi surface are at 300 K, without spin–orbit coupling. The plasma frequency is Drude's, unscreened. All electrons are taken to have one mean free path λ, which isn't calculated. Correlations that make electrons heavier are left out."], "structure": {"cell": {"a": 4.097, "b": 6.918, "c": 13.629}, "sites": [["Sc", "2a", 0, 0, 0], ["Sc", "4j", 0.5, 0, 0.3775], ["Ag", "8l", 0, 0.2996, 0.3302], ["Si", "4h", 0, 0.1739, 0.5], ["Si", "4i", 0, 0, 0.2164]], "relaxed_in": "r²SCAN", "starting_structure": "a guess, made by putting other elements into another crystal's structure, and relaxing or resizing it with learned potentials"}, "values": {"plasma_frequency_eV": 2.86, "rms_fermi_velocity_1e5_m_per_s": 4.77, "resistivity_times_mean_free_path_1e-16_ohm_m2": 31.9, "lowest_plasma_frequency_eV": 1.96, "highest_plasma_frequency_eV": 3.6, "resistivity_times_mean_free_path_along_best_axis_1e-16_ohm_m2": 22.9, "resistivity_times_mean_free_path_along_worst_axis_1e-16_ohm_m2": 66.4}, "ground_state": {"method": "r²SCAN", "program": "dft", "energy_above_hull_meV_per_atom": 73, "magnetic_order": "none"}, "notes_on_the_results": {"notes": ["The plasma frequency is 3.60 eV along a, 2.77 along b and 1.96 along c, with a root mean square of 2.86. On their own k-mesh, these sums have 0.24 states per eV and atom at the Fermi level.", "The resistivity times λ is 22.9 × 10⁻¹⁶ Ω m² along a, 28.4 along b and 66.4 along c, with a harmonic mean of 31.9."]}, "run_times": {"this_property": ["r²SCAN single point with band energies, 5 runs (11 atoms, 240 k-points): from 11 s (bands at 77 k-points) to 38 s (bands at 320 k-points) on 16 vCPUs (Intel Xeon), summing to 1.9 min.", "BoltzTraP2, band interpolation and Boltzmann transport, 3 runs (11 atoms, 5 bands): from 4 s (77 irreducible k-points) to 5 s (454 irreducible k-points) on 4 vCPUs, summing to 14 s.", "Together these used 31 vCPU-minutes."]}}